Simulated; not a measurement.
{"formula": "CsNa(NH2)2", "space_group": "P3_221", "property": "band gap", "method": {"name": "HSE06, without phonons or spin–orbit coupling, but for the values that name the coupling", "program": "dft", "known_error": "In our tests on 150 semiconductors to which it gave 1 to 4 eV, HSE06 missed the measured gap by 0.3 eV on average, and was up to about 1 eV too narrow in ionic ones."}, "caution": "The crystal's structure or ground state is in some doubt; see the notes after the results.", "structure": {"cell": {"a": 6.57, "c": 9.156}, "sites": [["Cs", "3a", 0.4813, 0, "2/3"], ["Na", "3b", 0.9725, 0, "1/6"], ["N", "6c", 0.1006, 0.7853, 0.0273], ["H", "6c", 0.0801, 0.6425, 0.9704], ["H", "6c", 0.1364, 0.4084, 0.727]], "relaxed_in": "r²SCAN", "starting_structure": "a guess, made by putting other elements into another crystal's structure, and relaxing or resizing it with learned potentials"}, "values": {"band_gap_eV": 3.31, "gap_type": "indirect", "valence_top_at": "K", "conduction_bottom_at": "Γ", "least_direct_gap_eV": 3.43, "least_direct_gap_at": "Γ", "band_gap_with_spin_orbit_eV": 3.32}, "ground_state": {"method": "r²SCAN", "program": "dft", "energy_above_hull_meV_per_atom": 0, "band_gap_eV": 2.51, "magnetic_order": "none"}, "notes_on_the_results": {"notes": ["The gap with spin–orbit coupling is HSE06's, plus the 0.01 eV that the coupling adds to the gap in r²SCAN on this structure.", "The remaining notes are on the crystal's structure and ground state.", "The crystal's relaxation moved far from the starting structure."]}, "run_times": {"this_property": ["HSE06 single point with band energies (24 atoms, 36 k-points, bands at 3 k-points): 40 s on 16 vCPUs (Intel Xeon).", "r²SCAN+SOC single point with band energies (24 atoms, 36 k-points, with a search for the band edges over many further k-points): 21 s on 16 vCPUs (AMD EPYC).", "Together these used 16 vCPU-minutes.", "Of these, the runs added for a study of the band edges with spin–orbit coupling (methods run: r²SCAN+SOC) used 5.6 vCPU-minutes.", "A calculation may also rest on runs that weren't added for it."]}}